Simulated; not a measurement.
{"title": "Diffusion of Mo through Nb₂N, as an interstitial", "series": ["Guests in Nb₂N, between the sites", "Mo in conducting nitrides, between the sites"], "method": "Plane-wave PAW DFT in our DFT code, in a neutral periodic cell of the ideal crystal, of fixed size, at 0 K, with no zero-point energy or spin–orbit coupling. The learned potential PET-OMat-S 1.0 proposed starting structures, and gives none of the values. r²SCAN relaxed them with quicker settings: a 2×2×2 k-mesh, a smearing of 0.2 eV, coarser grids, larger cores for a host's late metals, and plane waves that fade out around 390 eV. r²SCAN's energies are single points at those structures, on a 6×6×6 mesh (interpolated from a coarser one) with that cutoff at 510 eV and a search for lower electronic and magnetic states, and are extrapolated from a smearing of 0.1 eV to none. PBEsol, RPBE and optB86b-vdW gave single points on the coarse mesh, with spin only where r²SCAN has moments and with those structures stretched to each one's own lattice, and take r²SCAN's correction for the mesh. HSE06 did likewise at r²SCAN's lattice, for r²SCAN's lowest form and highest saddle alone, though a hybrid on so coarse a mesh is unreliable in a conductor.", "search": "The potential found 32 forms and tried 117 paths between them. r²SCAN then made 34 relaxations, screened the saddles that could matter by single points, and made 25 climbing-image elastic bands, from bent starts. No saddle's vibrations were calculated. The search lets the guest push out a host atom that stays near, but adds no other defect to the ideal crystal. This is diffusion through the perfect lattice, while in a real film grain boundaries are often much faster.", "definitions": "The migration barrier is the highest saddle of the lowest path found on which the guest can travel without end, over the defect's lowest form. The highest saddle over the guest's own element is the solution energy plus the barrier. The guest comes from body-centred cubic Mo. A relaxation volume is by how much the defect would swell the crystal at a fixed shape (which the bulk modulus also assumes), and directions are on the conventional cell's three axes.", "known_errors": "Interstitials' barriers in compounds haven't been checked against measurements. In tests, a final mesh 1.6 times as dense moved 9 barriers by 0.01 eV on average (0.4% of their size, and 0.03 eV at most), and 21 vacancies' formation energies by 0.03 eV on average (1.4% of their size, and 0.13 eV at most). Cells of twice the size moved 14 barriers by 0.09 eV on average (3.0% of their size, and 0.39 eV at most), and 12 vacancies' formation energies by 0.07 eV on average (2.3% of their size, and 0.29 eV at most). VASP in our DFT code's place moved 7 barriers by 0.01 eV on average (0.3% of their size, and 0.02 eV at most), and 4 vacancies' formation energies by 0.01 eV on average (0.3% of their size, and 0.02 eV at most). The search can miss a lower path or form. Of 53 routes that a test searched again, twice as hard and with other potentials, 4 ended with a saddle or a resting form over 0.1 eV lower, and 2 with one that much higher, by up to 23% of the barrier. ", "doubts": ["Some of these results are doubtful; see the notes after them."], "host": {"name": "Nb₂N", "structure": "ε-Fe₂N type, a hexagonal metal with half its octahedral holes filled", "space_group": "P-31m (162)", "r²SCAN lattice constants, Å": [5.304, 5.304, 4.977], "r²SCAN bulk modulus, GPa": 270, "supercell": "108 sites, at least 11.72 Å from their images", "formation energy, eV per atom": {"r²SCAN": -1.05, "PBEsol": -1.07, "RPBE": -0.81, "optB86b-vdW": -1.05}, "r²SCAN mean Bader charges, e": {"Nb": 0.89, "N": -1.78}, "r²SCAN chemical potentials, in eV from the pure elements'": {"Nb-rich": {"Nb": 0.0, "N": -3.15}, "N-rich": {"Nb": -1.58, "N": 0.0}}}, "values": {"migration barrier, eV": {"r²SCAN": 1.33, "PBEsol": 1.28, "RPBE": 1.24, "optB86b-vdW": 1.24, "HSE06": 1.26}, "solution energy, eV": {"r²SCAN": 6.65, "PBEsol": 6.72, "RPBE": 6.48, "optB86b-vdW": 6.52}, "highest saddle over the guest's own element, eV": {"r²SCAN": 7.98, "PBEsol": 7.99, "RPBE": 7.71, "optB86b-vdW": 7.76}, "directions": "That barrier is for travel within the (0 0 1) plane or any equivalent.", "migration barrier in all three dimensions, eV": {"r²SCAN": 1.45, "PBEsol": 1.47, "RPBE": 1.37, "optB86b-vdW": 1.44}, "agreement": "r²SCAN, PBEsol, RPBE and optB86b-vdW put the migration barrier from 1.24 to 1.33 eV, a spread of 7% of r²SCAN's value."}, "rates": {"about": "Each is log₁₀ of a rate in s⁻¹, as ν exp(−E/kT) with that functional's energy. ν is 4.7 THz, the frequency in a sine-shaped well of the limiting hop's r²SCAN height, length and mass. That leaves out the entropy and the number of equivalent hops, which can add two or more decades, and an error of 0.1 eV is 0.75 decades at 400 °C.", "one interstitial's passages over the highest saddle": {"100 °C": {"r²SCAN": -5.3, "PBEsol": -4.6, "RPBE": -4.0, "optB86b-vdW": -4.1}, "400 °C": {"r²SCAN": 2.7, "PBEsol": 3.1, "RPBE": 3.4, "optB86b-vdW": 3.4}, "800 °C": {"r²SCAN": 6.4, "PBEsol": 6.7, "RPBE": 6.9, "optB86b-vdW": 6.8}}}, "the lowest form, in r²SCAN": {"form": "The guest lies off the sites, 1.15 Å from the nearest. Empty or shared sites: N (1.1 Å from the guest), Nb (1.5 Å from the guest), N (3.0 Å from the guest). An atom of Nb (2.2 Å from the guest) lies off the sites, 2.12 Å from an atom of N. An atom of N (3.2 Å from the guest) lies off the sites, 2.12 Å from an atom of Nb. An atom of N (4.5 Å from the guest) lies off the sites, 2.13 Å from an atom of Nb.", "guest's nearest atoms' distances, Å": {"Nb": [2.21, 2.36, 2.36, 2.82]}, "guest's Bader charge, e": -0.96, "guest's Bader volume, Å³": 18.9, "guest's moment, μB": 0.0, "relaxation volume, Å³": 19.9, "atoms around the guest (x y z from it, Å)": "Nb 1.21 1.86 -0.06; Nb -2.28 -0.51 0.29; Nb 0.82 -2.22 -0.02; Nb -0.97 1.29 -2.31; Nb 1.68 -0.27 -2.37; Nb -0.93 1.32 2.56; Nb 1.66 -0.22 2.56; Nb -1.00 -1.80 -2.31; N -0.05 2.93 1.27; Nb -0.94 -1.74 2.56; N 2.65 1.36 1.41; Nb -1.86 2.78 0.10; N -2.77 1.29 1.38; N 2.59 -1.80 -1.15; Nb 3.40 -0.25 0.13"}, "the highest saddle, in r²SCAN": {"on a hop in which": "an atom of Nb moves 1.19 Å", "that atom's nearest atoms' distances, Å": {"N": [2.03, 2.22], "Mo": [2.21], "Nb": [2.51, 2.59]}, "guest's nearest atoms' distances, Å": {"N": [2.1, 2.4], "Nb": [2.21, 2.41, 2.51, 2.66]}, "guest's Bader charge, e": -0.34, "guest's Bader volume, Å³": 16.2, "guest's moment, μB": 0.0, "relaxation volume, Å³": 21.7, "atoms around the guest (x y z from it, Å)": "N -0.77 0.55 -1.87; Nb 0.50 -2.07 -0.60; N 1.99 -1.12 0.75; Nb 0.16 2.29 -0.72; Nb 1.19 0.36 2.18; Nb -2.56 0.45 -0.59; Nb -1.59 -1.11 1.97; Nb 2.82 0.41 -0.51; Nb -1.50 1.89 1.90; Nb 1.04 0.36 -3.00; N 1.99 1.96 -1.83; N -0.68 0.40 3.27"}, "path": {"about": "Energies here are r²SCAN's with the quicker settings, over form A, which is the lowest with the final ones. These hops can be repeated without end, and each round advances the guest by 2.65 Å along [1 0 0] on average.", "forms": {"A": {"energy, eV": 0.0, "form": "The guest lies off the sites, 1.15 Å from the nearest. Empty or shared sites: N (1.1 Å from the guest), Nb (1.5 Å from the guest), N (3.0 Å from the guest). An atom of Nb (2.2 Å from the guest) lies off the sites, 2.12 Å from an atom of N. An atom of N (3.2 Å from the guest) lies off the sites, 2.12 Å from an atom of Nb. An atom of N (4.5 Å from the guest) lies off the sites, 2.13 Å from an atom of Nb."}, "B": {"energy, eV": 0.75, "form": "The guest lies off the sites, 1.48 Å from the nearest. Empty or shared site: Nb (1.5 Å from the guest). An atom of Nb (2.3 Å from the guest) lies off the sites, 2.06 Å from an atom of N."}, "C": {"energy, eV": 1.05, "form": "The guest lies off the sites, 2.13 Å from the nearest."}, "D": {"energy, eV": 1.17, "form": "The guest lies off the sites, 1.35 Å from the nearest. Empty or shared site: Nb (1.3 Å from the guest). An atom of Nb (2.3 Å from the guest) lies off the sites, 2.02 Å from an atom of N."}, "E": {"energy, eV": 1.09, "form": "The guest lies off the sites, 1.13 Å from the nearest. Empty or shared site: Nb (1.1 Å from the guest). An atom of Nb (2.2 Å from the guest) lies off the sites, 2.14 Å from an atom of N."}}, "hops": [{"from": "B", "to": "C", "in which": "the guest moves 0.76 Å", "top, eV": 1.05}, {"from": "C", "to": "B", "in which": "the guest moves 0.76 Å", "top, eV": 1.05}, {"from": "B", "to": "D", "in which": "an atom of Nb moves 1.19 Å", "top, eV": 1.36}, {"from": "D", "to": "E", "in which": "the guest moves 1.08 Å", "top, eV": 1.34}, {"from": "E", "to": "D", "in which": "the guest moves 1.08 Å", "top, eV": 1.34}, {"from": "D", "to": "B", "in which": "an atom of Nb moves 1.19 Å", "top, eV": 1.36}]}, "notes_on_the_results": {"doubts": ["With the quicker settings r²SCAN also found a structure 0.69 eV under the lowest interstitial, in which the defect has come apart or disordered the host. It isn't counted."]}, "run_times": ["r²SCAN relaxation of the perfect supercell, in our DFT code (108 atoms): 61 s on 16 vCPUs (AMD EPYC).", "r²SCAN single points at the full cutoff, on the fine mesh with a search for lower electronic states, and on the coarse mesh, in our DFT code, 8 runs (108 to 109 atoms): 679 to 2,126 s each on 16 vCPUs (AMD EPYC, Intel Xeon).", "single points in PBEsol, RPBE, optB86b-vdW, in our DFT code, 2 runs (108 to 109 atoms): 146 to 1,293 s each on 8 vCPUs (AMD EPYC).", "relaxations of a reference crystal or molecule in each functional, in our DFT code, 8 runs (1 to 9 atoms): 6 to 87 s each on 8 vCPUs (AMD EPYC).", "a search for forms and paths with the learned potential PET-OMat-S 1.0, which only proposes structures (109 atoms): 2,515 s on 8 vCPUs (AMD EPYC).", "a stretch of the search for the lowest path, which is many r²SCAN relaxations and elastic bands, in our DFT code, 6 runs (109 atoms): 455 to 5,334 s each on 16 vCPUs (AMD EPYC, Intel Xeon).", "single points in HSE06, in our DFT code (109 atoms): 51 s on one H100."]}